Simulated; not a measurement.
{"series": "Wet etching by HO₂⁻, keeping its O–O bond, with 3 further water molecules: Si(NH₂)₃ bound to N", "what_changes": "the group that leaves", "about": "These values are gathered from the members' own records, and the series may have further members that aren't given here. A pair of members is compared in the methods that have both. The methods disagree on it if two put it in opposite orders, each by more than any stated margin, and it's otherwise too close to tell if one is within that margin. Signs are counted likewise. A percentage is null where the mean size is within the margin. Agreement between methods doesn't show that they're right.", "quantities": [{"quantity": "the free-energy barrier at 25 °C, in kJ/mol, as the largest rise from the separate reactants, their complex or an intermediate", "methods_and_checks": ["Each cluster is a free molecule, whose name gives the bond that breaks after a dash, or as atoms 1 and 2 of its SMILES, and one step's rate isn't a film's etch rate. The functionals' values are def2-TZVPD single points by PySCF 2.15.1, in SMD water unless another continuum is named, on B3LYP-D4's structures, which a learned potential proposed, and with B3LYP-D4's vibrations. Any CCSD(T) is Psi4 1.11's DLPNO, with MP2's correction to the basis limit and ωB97M-V's solvation. The separate reactants are the cluster alone, and the etchant with its waters, each at 1 mol/L but for water, which is pure. Every method's barrier is along the path whose top is the lowest found by ωB97M-V, though it may start from a minimum beside that path, and every method's highest free energy is on that same path, which needn't be the lowest by the other methods. These calculations missed their check against measurements. ωB97M-V's barriers are 13 kJ/mol (17%) off on average for molecules in water, and order 49 of 53 clearly different pairs rightly, but its differences are about as far off as the measured ones are large. Against films' etch rates it's 27 kJ/mol (30%) off for Si, Ge and their compounds, and 44 (54%) too low for metals' oxides. It orders only 24 of 35 clear pairs of films rightly, and wrongly makes nitride faster than silica in dilute HF, and Ge slower than Si in H₂O₂."], "members": [{"member": "Si(NH₂)₃–NH₂", "note": "Associative.", "ωB97M-V": 63.0, "PBE0-D3(BJ)": 61.7, "r²SCAN-D4": 55.6, "LC-ωPBE-D3(BJ)": 66.4, "CCSD(T)": 66.4, "ωB97M-V in C-PCM": 75.0}, {"member": "Si(NH₂)₃–NHSiH₃", "note": "Associative.", "ωB97M-V": 76.1, "PBE0-D3(BJ)": 68.5, "r²SCAN-D4": 59.8, "LC-ωPBE-D3(BJ)": 76.0, "ωB97M-V in C-PCM": 81.2}, {"member": "Si(NH₂)₃–N(SiH₃)₂", "note": "Associative.", "ωB97M-V": 86.1, "PBE0-D3(BJ)": 79.5, "r²SCAN-D4": 71.1, "LC-ωPBE-D3(BJ)": 93.6, "ωB97M-V in C-PCM": 88.5}], "agreement": {"margin": 4.0, "all methods": {"on_each_member's_sign": {"agree": 3, "disagree": 0}, "on_each_pair's_order": {"agree": 3, "disagree": 0}}, "PBE0-D3(BJ) against ωB97M-V": {"on_each_member's_sign": {"agree": 3, "disagree": 0}, "on_each_pair's_order": {"agree": 3, "disagree": 0}, "mean_difference": -5.17, "mean_absolute_difference_as_percent_of_the_mean_size": 6.9, "mean_absolute_difference_in_changes_between_members_as_percent_of_their_mean_size": 27.3}, "r²SCAN-D4 against ωB97M-V": {"on_each_member's_sign": {"agree": 3, "disagree": 0}, "on_each_pair's_order": {"agree": 3, "disagree": 0}, "mean_difference": -12.9, "mean_absolute_difference_as_percent_of_the_mean_size": 17.2, "mean_absolute_difference_in_changes_between_members_as_percent_of_their_mean_size": 38.5}, "LC-ωPBE-D3(BJ) against ωB97M-V": {"on_each_member's_sign": {"agree": 3, "disagree": 0}, "on_each_pair's_order": {"agree": 3, "disagree": 0}, "mean_difference": 3.6, "mean_absolute_difference_as_percent_of_the_mean_size": 4.9, "mean_absolute_difference_in_changes_between_members_as_percent_of_their_mean_size": 32.9}, "ωB97M-V in C-PCM against ωB97M-V": {"on_each_member's_sign": {"agree": 3, "disagree": 0}, "on_each_pair's_order": {"agree": 3, "disagree": 0}, "mean_difference": 6.5, "mean_absolute_difference_as_percent_of_the_mean_size": 8.7, "mean_absolute_difference_in_changes_between_members_as_percent_of_their_mean_size": 41.6}}}, {"quantity": "the path's highest free energy above the separate reactants at 25 °C, in kJ/mol", "methods_and_checks": ["Each cluster is a free molecule, whose name gives the bond that breaks after a dash, or as atoms 1 and 2 of its SMILES, and one step's rate isn't a film's etch rate. The functionals' values are def2-TZVPD single points by PySCF 2.15.1, in SMD water unless another continuum is named, on B3LYP-D4's structures, which a learned potential proposed, and with B3LYP-D4's vibrations. Any CCSD(T) is Psi4 1.11's DLPNO, with MP2's correction to the basis limit and ωB97M-V's solvation. The separate reactants are the cluster alone, and the etchant with its waters, each at 1 mol/L but for water, which is pure. Every method's barrier is along the path whose top is the lowest found by ωB97M-V, though it may start from a minimum beside that path, and every method's highest free energy is on that same path, which needn't be the lowest by the other methods. These calculations missed their check against measurements. ωB97M-V's barriers are 13 kJ/mol (17%) off on average for molecules in water, and order 49 of 53 clearly different pairs rightly, but its differences are about as far off as the measured ones are large. Against films' etch rates it's 27 kJ/mol (30%) off for Si, Ge and their compounds, and 44 (54%) too low for metals' oxides. It orders only 24 of 35 clear pairs of films rightly, and wrongly makes nitride faster than silica in dilute HF, and Ge slower than Si in H₂O₂."], "members": [{"member": "Si(NH₂)₃–NH₂", "ωB97M-V": 63.0, "PBE0-D3(BJ)": 61.7, "r²SCAN-D4": 55.6, "LC-ωPBE-D3(BJ)": 66.4, "CCSD(T)": 66.4, "ωB97M-V in C-PCM": 75.0}, {"member": "Si(NH₂)₃–NHSiH₃", "ωB97M-V": 76.1, "PBE0-D3(BJ)": 68.5, "r²SCAN-D4": 59.8, "LC-ωPBE-D3(BJ)": 76.0, "ωB97M-V in C-PCM": 81.2}, {"member": "Si(NH₂)₃–N(SiH₃)₂", "ωB97M-V": 86.1, "PBE0-D3(BJ)": 79.5, "r²SCAN-D4": 71.1, "LC-ωPBE-D3(BJ)": 93.6, "ωB97M-V in C-PCM": 88.5}], "agreement": {"margin": 4.0, "all methods": {"on_each_member's_sign": {"agree": 3, "disagree": 0}, "on_each_pair's_order": {"agree": 3, "disagree": 0}}, "PBE0-D3(BJ) against ωB97M-V": {"on_each_member's_sign": {"agree": 3, "disagree": 0}, "on_each_pair's_order": {"agree": 3, "disagree": 0}, "mean_difference": -5.17, "mean_absolute_difference_as_percent_of_the_mean_size": 6.9, "mean_absolute_difference_in_changes_between_members_as_percent_of_their_mean_size": 27.3}, "r²SCAN-D4 against ωB97M-V": {"on_each_member's_sign": {"agree": 3, "disagree": 0}, "on_each_pair's_order": {"agree": 3, "disagree": 0}, "mean_difference": -12.9, "mean_absolute_difference_as_percent_of_the_mean_size": 17.2, "mean_absolute_difference_in_changes_between_members_as_percent_of_their_mean_size": 38.5}, "LC-ωPBE-D3(BJ) against ωB97M-V": {"on_each_member's_sign": {"agree": 3, "disagree": 0}, "on_each_pair's_order": {"agree": 3, "disagree": 0}, "mean_difference": 3.6, "mean_absolute_difference_as_percent_of_the_mean_size": 4.9, "mean_absolute_difference_in_changes_between_members_as_percent_of_their_mean_size": 32.9}, "ωB97M-V in C-PCM against ωB97M-V": {"on_each_member's_sign": {"agree": 3, "disagree": 0}, "on_each_pair's_order": {"agree": 3, "disagree": 0}, "mean_difference": 6.5, "mean_absolute_difference_as_percent_of_the_mean_size": 8.7, "mean_absolute_difference_in_changes_between_members_as_percent_of_their_mean_size": 41.6}}}]}